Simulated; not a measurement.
{"reaction": "MoBr4 + SiH4 → Mo(SiH3)Br3 + HBr", "what": "Silylation in the gas: the SiH3 of SiH4 takes the place of Br on Mo, and that leaves with its H.", "about": "One reaction of two uncharged molecules in the gas. The first is a precursor for atomic layer or chemical vapour deposition, a fragment of one or the product of its earlier exchanges, and the other a co-reactant, etchant, by-product or radical that it may meet. Such reactions run where doses overlap, and are only analogues of those on a surface. The reaction was listed by rule, so the same pair may react faster in another way, and its molecules may never have been made. Each is taken as a monomer, though some, such as BH3 and many of Al's, dimerise. Formulas show which atoms are joined, and no multiple bonds.", "method": {"program": "PySCF 2.15.1, in Gaussian basis sets with density fitting. Elements beyond Kr have scalar-relativistic core potentials, and lighter ones no relativity.", "search": "The learned potential OrbMol-v2 searched each molecule's shapes, conformers and spins. It sought the path from random guesses with the bonds half made, and by drawing the free molecules together, and followed each saddle down on both sides. Isomers of one complex are taken to interconvert freely.", "structures": "The lowest few forms of each molecule and the lowest path's saddles were relaxed in ωB97X-D3(BJ), in def2-TZVP with def2-SVP on C and H. So were that path's intermediates, and the reactants' complex and the deepest one where the potential binds them by over 34 kJ/mol, in one whole spin. That functional also gave the harmonic vibrations (by finite differences), the dipoles, the Mayer bond orders and the Hirshfeld charges, whose free atoms are spherical, spin-restricted Hartree–Fock ones.", "energies": "Single points on those structures in def2-TZVPD, with no counterpoise correction. ωB97M-V is the main method, and each molecule has the spin that is lowest in it. Open shells are unrestricted, and so is a singlet saddle, pair's complex or molecule with a partly filled d shell, where ωB97X-D3(BJ) finds that lower. Those states were tested for stability only in that functional, from which the others start. The d⁰ molecules of Cr, Ru and Os were tested too, unless a doubt says otherwise, but are taken as open shells only where all four functionals prefer that by 8 kJ/mol or more, since exact exchange favours it. Other singlet molecules are restricted and untested. r²SCAN has no exact exchange, and usually puts barriers too low. Spin–orbit coupling is left out, but for the levels of free O, OH and halogen atoms, which are from separate first-order PBE0 runs in our DFT code.", "CCSD(T)": "On restricted Hartree–Fock orbitals with a frozen core, in def2-TZVPP, plus MP2's change on going to def2-QZVPP. It isn't extrapolated to a complete basis. Transition metals' outer s and p shells, and the d shells of Ga to Br and In to I, are correlated in these valence bases with no counterpoise correction, which overbinds their saddles and complexes (by up to 26 kJ/mol, or 39%, in a few tests in MP2).", "thermal_terms": "Ideal gases at 1 bar, of rigid rotors with unscaled harmonic vibrations, each in one conformer. The entropy of modes under about 100 cm⁻¹ is damped by Grimme's formula. All the methods share these terms.", "rates": "Transition-state theory from the free reactants over each saddle, with Eckart's tunnelling. That is in series with their meeting, as hard spheres 5 Å across, and with the products' parting, by detailed balance with such a meeting (or for a single product, with its falling apart at kT/h). They're forward rates, in the limit of high pressure, with any complex in a steady state. An error of 10 kJ/mol changes one eightfold at 300 °C. The shared entropies' error can be tenfold too, and isn't in the spread."}, "known_errors": ["Against measurements on small molecules, ωB97M-V missed three of our five marks. Its reaction enthalpies are off by 7 kJ/mol on average (8%) in 27 cases with no transition metal, which passed, and by 20 (24%) in 14 with one, which missed. Its 16 rates of abstraction are off threefold on average, which passed. Its 12 other rates are off twentyfold, and their changes between like cases by 106%, which missed. The worst are its only two of transition metals: Ti(NMe2)4 with NH3 is ten million times too slow, for no known reason, and Fe(CO)4 with H2, which changes spin, 20,000 times too fast. Its 20 activation energies are off by 7 kJ/mol (42%), which missed. In that order CCSD(T), which lacks that Ti case, is off by 6%, 16%, elevenfold, eightfold and 21%. Four more cases have no calculated rate. Nearly all the rates are of silanes and germanes, and none is of Mo, W, Ru, Rh or Ir, nor of an exchange between centres, a silylation, an addition to an oxo or a transfer of O.", "In 47 random cases with a rate, most of them small, a separate search from other random starts gave one over ten times higher in 1 (2%), by 300,000 times, and over ten times lower in 2.", "DFT refines only the potential's lowest saddle for a stage, unless that fails. "], "molecules": {"MoBr4": {"spin": "triplet", "other_spins_over_it_kJ_mol": {"singlet, as one determinant that mixes spins (⟨S²⟩ is 1.00 in ωB97M-V), so the pure spin's gap can be twice this": {"ωB97M-V": 33.7, "PW6B95-D3(BJ)": 31.6, "PBE0-D3(BJ)": 34.6, "r²SCAN-D4": 41.5}}, "reacting_bonds": ["Mo–Br 2.36 Å, order 1.17"], "charges_e": ["Mo +0.49"], "dipole_D": 0.0, "symmetry_number": 12}, "SiH4": {"spin": "singlet", "reacting_bonds": ["H–Si 1.48 Å, order 0.96"], "dipole_D": 0.0, "symmetry_number": 12}, "Mo(SiH3)Br3": {"spin": "triplet", "other_spins_over_it_kJ_mol": {"singlet, as one determinant that mixes spins (⟨S²⟩ is 1.00 in ωB97M-V), so the pure spin's gap can be twice this": {"ωB97M-V": 38.2, "PW6B95-D3(BJ)": 32.8, "PBE0-D3(BJ)": 35.3, "r²SCAN-D4": 38.1}}, "reacting_bonds": ["Mo–Si 2.46 Å, order 1.04"], "charges_e": ["Mo +0.41"], "dipole_D": 0.41, "symmetry_number": 3}, "HBr": {"spin": "singlet", "reacting_bonds": ["H–Br 1.42 Å, order 0.99"], "dipole_D": 0.95, "symmetry_number": 1}}, "reaction_enthalpy_at_298_K_kJ_mol": {"ωB97M-V": 84.8, "PW6B95-D3(BJ)": 94.0, "PBE0-D3(BJ)": 86.8, "r²SCAN-D4": 99.0, "CCSD(T)": 86.0, "range": "14.2 kJ/mol, 16% of their mean size", "signs": "agree"}, "of_which_zero_point_kJ_mol": -2.6, "reaction_entropy_at_298_K_J_mol_K": 18.6, "ωB97M-V_reaction_free_energy_at_1_bar_kJ_mol": {"100 °C": 77.8, "200 °C": 75.5, "300 °C": 73.1, "400 °C": 70.4}, "paths": [{"whole_spin": "triplet", "tries": 240, "path": "The lowest found. A lower one may exist.", "stages": [{"saddle_between": "the reactants' complex and the products' complex, by descents in DFT", "imaginary_mode_cm-1": "494i", "enthalpy_over_the_free_reactants_at_298_K_kJ_mol": {"ωB97M-V": 128.6, "PW6B95-D3(BJ)": 119.1, "PBE0-D3(BJ)": 104.7, "r²SCAN-D4": 113.5, "range": "23.9 kJ/mol, 21% of their mean size", "signs": "agree"}, "of_which_zero_point_kJ_mol": -3.1, "entropy_at_298_K_J_mol_K": -128.5, "parting": ["Mo–Br 2.66 Å, order 0.67", "H–Si 1.93 Å, order 0.20"], "forming": ["Mo–Si 2.60 Å, order 0.80", "H–Br 1.65 Å, order 0.47"], "other_bonds_between_the_two": ["Mo–H 1.89 Å, order 0.26"], "charge_on_the_first_reactants_atoms_e": -0.06, "spin_on_them": 1.98, "structure_Å": "Mo 0.00 0.00 0.00; Br -1.59 -0.38 1.73; Br -0.30 1.19 -2.03; Br 1.43 1.55 1.14; Br -1.06 -2.10 -1.24; Si 2.17 -1.42 0.14; H 2.42 -1.51 1.59; H 2.17 -2.79 -0.44; H 3.16 -0.59 -0.59; H 0.41 -1.74 -0.59"}], "lowest_complexes_found": [{"what": "the reactants' complex", "enthalpy_over_the_free_reactants_at_298_K_kJ_mol": {"ωB97M-V": -5.7, "PW6B95-D3(BJ)": -8.3, "PBE0-D3(BJ)": -9.7, "r²SCAN-D4": -1.3, "range": "8.4 kJ/mol, of values near zero", "signs": "too near zero to tell"}, "entropy_at_298_K_J_mol_K": -121.6, "parting": ["Mo–Br 2.38 Å, order 1.16", "H–Si 1.51 Å, order 0.68"], "forming": ["Mo–Si 3.16 Å, order 0.19", "H–Br 2.70 Å, order 0.00"], "other_bonds_between_the_two": ["Mo–H 1.98 Å, order 0.24"], "charge_on_the_first_reactants_atoms_e": -0.05, "spin_on_them": 1.97}]}], "rates": {"°C": [100, 200, 300, 400], "log10_rate_constant_cm3_per_molecule_and_s": {"ωB97M-V": [-31.0, -27.0, -24.4, -22.4], "PW6B95-D3(BJ)": [-29.7, -26.0, -23.5, -21.7], "PBE0-D3(BJ)": [-27.7, -24.4, -22.2, -20.6], "r²SCAN-D4": [-28.9, -25.4, -23.0, -21.3], "range": [3.3, 2.6, 2.2, 1.8]}, "ωB97M-V_log10_chance_per_collision": [-21.7, -17.7, -15.1, -13.2], "ωB97M-V_limited_at_300_°C_by": "a saddle", "ωB97M-V_tunnelling_factor_at_the_highest_saddle": [1.2, 1.1, 1.1, 1.1]}, "run_times": ["search over shapes, conformers and spins, with the learned potential OrbMol-v2, 4 runs (2 to 8 atoms): 13 to 20 s each on 4 vCPUs (AMD EPYC, Intel Xeon).", "ωB97X-D3(BJ) relaxations and vibrations, and single points in four functionals, in PySCF, 2 runs (5 to 8 atoms): 5,862 to 6,673 s each on 16 vCPUs (AMD EPYC, Intel Xeon).", "ωB97X-D3(BJ) relaxations and vibrations, and single points in four functionals, in PySCF, 2 runs (2 to 5 atoms): 10 to 24 s each on 4 vCPUs (AMD EPYC).", "search for a reaction's path, with the learned potential OrbMol-v2, 2 runs (10 atoms): 330 to 531 s each on 16 vCPUs (AMD EPYC).", "ωB97X-D3(BJ) saddle search and vibrations, and single points in four functionals, in PySCF (10 atoms): 7,746 s on 8 vCPUs (AMD EPYC).", "ωB97X-D3(BJ) relaxation of a complex, its vibrations, and single points in four functionals, in PySCF (10 atoms): 3,695 s on 8 vCPUs (AMD EPYC).", "CCSD(T) in a triple-zeta basis, and MP2 in that and a quadruple-zeta one, in PySCF, 2 runs (5 to 8 atoms): 3,244 to 6,132 s each on 32 vCPUs (AMD EPYC, Intel Xeon).", "CCSD(T) in a triple-zeta basis, and MP2 in that and a quadruple-zeta one, in PySCF, 2 runs (2 to 5 atoms): 6 to 38 s each on 4 vCPUs (AMD EPYC)."]}